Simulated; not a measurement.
{"formula": "CrCmOTe2", "space_group": "C2/m", "property": "magnetic ground state among collinear orders", "method": {"name": "r²SCAN", "program": "dft", "known_error": "On compounds of Ce, Yb and the actinides in our tests, it told rightly whether a magnet has a net moment or is an antiferromagnet in 29 of 41, and gave moments to 30 of 43 that have no magnetic order."}, "notes": ["The moments are spins alone, and a site's is that within a sphere whose radius is about 0.4 of its atom's shortest bond.", "A label such as Cr1 counts that element's sites, in the structure's order.", "The values with spin–orbit coupling rest on a further run, with no atom moved and the spins started along c. All the others leave it out.", "Nearly all the compounds of Cm from which the hull is built are copies of like elements' compounds, so a missing competing phase is likelier than usual.", "Plain r²SCAN's moments in the antiferromagnetic metals that we tested were about right where the measured ones are large, but 1 to 2 μB too high where those are about 2 μB or less. Plain r²SCAN also gives moments, small or large, to many metals that have no magnetic order."], "caution": "Some of these results are doubtful; see the notes after them.", "values": {"magnetic_order": "antiferromagnetic", "kind_of_order_is_decided_in_this_method": true, "net_moment_μB_per_formula_unit": 0.0, "site_moments_μB": {"Cr1": [3.15, -3.15], "Cr2": [2.76, -2.76], "Cm": [6.39, -6.39], "Te1": [0.1, -0.1], "Te2": [0.07, -0.07]}, "with_spin_orbit": {"sizes_of_spin_moments_μB": {"Cr": {"from": 2.75, "to": 3.15}, "Cm": 6.21}}, "without_it_on_the_same_k_points": {"sizes_of_spin_moments_μB": {"Cr": {"from": 2.74, "to": 3.14}, "Cm": 6.39}}, "list_of_orders": [{"order": "the ground state's order (spins opposed in none of the Cm–Cr2 pairs at 3.64 Å, all of the Cm–Cm pairs at 3.68 Å, none of the Cr1–Cr2 pairs at 4.93 Å, all of the Cm–Cr1 pairs at 5.61 Å, all of the Cm–Cm pairs at 6.36 Å and all of the Cm–Cr1 pairs at 6.68 Å)", "energy_meV_per_magnetic_atom": -15.1}, {"order": "spins opposed in half of the Cm–Cr2 pairs at 3.64 Å, all of the Cm–Cm pairs at 3.68 Å, none of the Cr1–Cr2 pairs at 4.93 Å, half of the Cm–Cr1 pairs at 5.61 Å, none of the Cm–Cm pairs at 6.36 Å and half of the Cm–Cr1 pairs at 6.68 Å", "energy_meV_per_magnetic_atom": -8.2}, {"order": "Cm opposed to Cr (spins opposed in all of the Cm–Cr2 pairs at 3.64 Å, none of the Cm–Cm pairs at 3.68 Å, none of the Cr1–Cr2 pairs at 4.93 Å, all of the Cm–Cr1 pairs at 5.61 Å, none of the Cm–Cm pairs at 6.36 Å and all of the Cm–Cr1 pairs at 6.68 Å)", "energy_meV_per_magnetic_atom": -3.9}, {"order": "parallel spins", "energy_meV_per_magnetic_atom": 0}]}, "structure": {"cell": {"a": 12.052, "b": 4.044, "c": 8.942, "beta": 92.52}, "sites": [["Cr", "2a", 0, 0, 0], ["Cr", "2d", 0, 0.5, 0.5], ["Cm", "4i", 0.2183, 0, 0.3317], ["O", "4i", 0.3344, 0, 0.5503], ["Te", "4i", 0.0541, 0, 0.7048], ["Te", "4i", 0.3547, 0, 0.9571]], "relaxed_in": "r²SCAN", "starting_structure": "a guess, made by putting other elements into another crystal's structure, with its cell estimated from like compounds, by learned potentials and a fit to DFT's volumes"}, "ground_state": {"method": "r²SCAN", "program": "dft", "energy_above_hull_meV_per_atom": 78}, "notes_on_the_results": {"notes": ["By their coarse meshes of k-points, the list's energies can be several meV off.", "Spins are parallel out to 3.65 Å, and opposed in all of the Cm–Cm pairs at 3.68 Å and in all of the Cm–Cr2 pairs at 3.69 Å. The spins form alternating (1 0 −2) layers, 2.1 Å apart. The pairs that Te bridges at over 140° are Cm–Te–Cm at 6.36 Å (142°), all opposed; and Cm–Te–Cr at 6.64 Å (164°), all opposed.", "This is the lowest state found from 19 collinear starts. The list's distances and energies, per Cr or Cm atom, are from rougher runs with fewer k-points, on the structure relaxed from parallel spins. With the two compared states relaxed and with the full k-points, this state lies 16.3 meV per Cr or Cm atom below parallel spins. The list leaves out further states, from −0.3 up."]}}